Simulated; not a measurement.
{"formula": "Cs5Re2N6", "space_group": "C2/c", "property": "orbital make-up of the electronic states", "method": {"name": "r²SCAN+rVV10, with Löwdin's projections of the states", "program": "our DFT code", "known_error": "In our tests on 61 crystals, our DFT code and VASP agreed within 0.05 eV on a centre and 1 point on a share nine times in ten, but another choice of orbitals often changes a share by 10 to 60% of itself, and typically moves a centre by 0.1 eV, or by 0.3 for an early metal's d and 0.7 for a metal's p."}, "notes": ["Our DFT code projects the states on free atoms' orbitals, made orthogonal by Löwdin's method, and our own script averages over energy, so counts and shares are approximate.", "A shell's centre is the mean energy of the middle 80% of its filled states, over all its element's atoms, and its marks are the means around their 10% and 90% points. Its count includes its share of the bonds, so a formally empty shell has one too.", "What a shell has below the lowest energy that is counted, as in the 2s bands of N, O and F, is left out, so its count can be short.", "Energies are from the valence-band top, and states are counted down to −12 eV, or −17 for Cs 5p. A shell may have gaps between its marks, so its centre is a mean and needn't be a level. Weight in a distant band can pull a mark far out, and the centre too.", "The shares of the highest filled and the lowest empty state are means over any states that are degenerate with them. Those within 0.3 eV can differ, since a flatter band nearby can outweigh that state.", "The rest of the states lies in shells that aren't named, such as most elements' outer s, or in no orbital, as between the atoms. Most metals' empty p shells aren't projected on, so their neighbours' counts and shares take in part of that weight.", "The empty d shell of Cs isn't projected on, so the other atoms' shares take in part of that weight.", "These states are calculated without spin–orbit coupling, which would split Cs 5p and Re 5d.", "The remaining notes are on the crystal's structure and ground state.", "r²SCAN+rVV10 can choose the wrong magnetic order, or give one to a crystal that really has none."], "caution": "The crystal's structure or ground state is in some doubt; see the notes after the results.", "values": {"filled_shells": {"Cs 5p": {"electrons_per_atom": 5.9, "centre_eV": -8.76, "lower_mark_eV": -9.5, "upper_mark_eV": -8.0}, "Re 5d": {"electrons_per_atom": 4.5, "centre_eV": -4.01, "lower_mark_eV": -5.3, "upper_mark_eV": -2.2}, "N 2p": {"electrons_per_atom": 4.2, "centre_eV": -2.35, "lower_mark_eV": -4.8, "upper_mark_eV": -0.6}}, "shares_within_0.3_eV_of_the_valence_band_top_percent": {"Re 5d": 47, "N 2p": 29, "the rest": 24}, "shares_within_0.3_eV_of_the_conduction_band_bottom_percent": {"Re 5d": 53, "N 2p": 23, "the rest": 24}, "shares_of_the_highest_filled_state_percent": {"Re 5d": 46, "N 2p": 30, "the rest": 24}, "shares_of_the_lowest_empty_state_percent": {"Re 5d": 53, "N 2p": 22, "the rest": 25}}, "structure": {"cell": {"a": 11.991, "b": 6.611, "c": 16.515, "beta": 99.47}, "sites": [["Cs", "4e", 0, -0.0213, 0.25], ["Cs", "8f", 0.0606, 0.2371, 0.9779], ["Cs", "8f", 0.1637, 0.5799, 0.6956], ["Re", "8f", 0.2237, 0.3251, 0.4215], ["N", "8f", 0.0853, 0.3404, 0.3649], ["N", "8f", 0.1754, 0.0835, 0.6365], ["N", "8f", 0.262, 0.0596, 0.469]], "relaxed_in": "r²SCAN+rVV10", "starting_structure": "a guess, made by putting other elements into another crystal's structure, and relaxing or resizing it with learned potentials"}, "ground_state": {"method": "r²SCAN+rVV10", "program": "our DFT code", "energy_above_hull_meV_per_atom": 41, "magnetic_order": "antiferromagnetic"}, "notes_on_the_results": {"notes": ["The highest energy at which Cs 5p holds most of the states is −8.07 eV, and the next band begins 2.70 eV above that.", "The remaining notes are on the crystal's structure and ground state.", "The crystal's relaxation moved far from the starting structure.", "Each spin is spread over several atoms or lies between them. The spin density's absolute value adds up to 1.28 μB per formula unit, and the moments within atomic spheres, without their signs, to 0.44. The state that counts as parallel spins has a net moment of 1.00 μB per formula unit.", "Where a spin is spread over several atoms, as here, the gap in r²SCAN+rVV10 was typically about half of HSE06's in our tests."]}, "run_times": {"this_property": ["Our DFT code, r²SCAN+rVV10 single point with density of states (52 atoms, 45 k-points, 160-point k-mesh for the density of states, spin-polarised): 20 min on 16 vCPUs (Intel Xeon)."]}}